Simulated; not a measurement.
{"film": "amorphous In–Ga–Zn oxide (In:Ga:Zn = 1:4:1)", "defect": "an added H₂ molecule", "series": "H₂ molecules in amorphous In–Ga–Zn oxide (In:Ga:Zn = 1:4:1), from site to site", "method": "Plane-wave PAW DFT in our DFT code, at the one k-point (¼, ¼, ¼) and at the film's own fixed lattice. r²SCAN found the structures, with the middle of a smooth cutoff at 330 eV in the searches and then at 540 eV. HSE06, DD-PBE0 and HISS are single points at those structures, at 510 eV. DD-PBE0 has 1/ε∞ = 0.294 of exact exchange, by the film's calculated ε∞, and HISS is a double range-separated hybrid. An even number of electrons was relaxed without spin, and then tested for a lower magnetic state in r²SCAN, but in the hybrids only at saddles with a narrow gap. \"HSE06, relaxed\" is no single point, but has each structure converged again in HSE06. At each charge DFT relaxed starting structures about the site, and for a full shell that stayed there a learned potential proposed more. The lowest form at the site was taken, which needn't be the lowest in the cell. Where hops were searched, it then settled, step by step, into any lower minimum that it reaches with its electrons kept, either over less than 0.2 eV or, if that minimum is no hop away, by a way no higher than its lowest hop. Values are for the settled form unless they say otherwise. Only intact H₂ was searched, and a split pair may lie lower. Its turning is treated as a harmonic vibration, which is crude in a wide void. A hop moves an O or H by over 1.5 Å to another site, or changes what an H is bonded to. It keeps any trapped electrons at every minimum and saddle on its way, and in r²SCAN has a barrier back of at least 0.15 eV. Its barrier is r²SCAN's highest saddle over the start, with no zero-point energy or correction for images. Where it has several, those within 0.1 eV of that one were tested too, and some lower ones, as where its prefactor is large. Its rate adds the waiting time over any of them that lengthens the wait by a quarter or more in some method. An untested one may still be the slowest. A rate is along that one way, and counts no time in any minimum but the start. A hop's end may fall further. A single hop may be undone, so these aren't the activation energies of diffusion. Climbing-image nudged elastic bands (NEBs) ran towards the likeliest neighbouring minima. A saddle was sought at each hump, and any that converged was relaxed down both sides, until saddles, or NEBs with no hump, joined the two ends, or a few rounds had run. The lowest hops found are given, with each sort of end in turn. Rates are from harmonic transition-state theory with quantum modes and no thermal expansion, times Skodje and Truhlar's tunnelling factor for a parabolic barrier. A prefactor is one saddle's rate divided by exp(−barrier/kT), so it includes the zero-point energy, which the barrier leaves out. Every method's rate has r²SCAN's prefactor, in which any other mode within 15 cm⁻¹ of zero counts as 15. The modes are the whole cell's, at the lower cutoff. Structures and charges are r²SCAN's. In, Ga and Zn count as bonded to O within 2.65, 2.35 and 2.5 Å, and to H within 2.45, 2.2 and 2.25. A bond to O is broken or made if it passes that by 0.15 Å on both sides. Coordinates are in Å from the O, the vacant site, the H or the middle of two H.", "film's_making": "The film is modelled by 8 cubic, periodic and stoichiometric cells of 174 atoms, with no surface and no hydrogen of their own. A learned potential cooled each from a melt, at 10 K/ps from 1,900 to 700 K, at no pressure. r²SCAN relaxed the cells to zero pressure, though a cube keeps a shear stress of about 1 GPa, and aged them: it put a vacancy (neutral, and +2) or a proton at each O, or a hydride beside each metal atom, relaxed, undid that and relaxed again, and kept any form that was over 0.04 eV lower with no O–O or metal–metal bond. A wider search can still find lower ones. A sputtered or ALD film isn't made so, and its structure may differ.", "known_errors": "At 34 sites r²SCAN's search was repeated with twice the effort and another seed. Of their 50 lowest barriers, 37 stayed within 0.05 eV. The rest moved by a median of 24%, and three several-fold, mostly as the defect began in another form. At the full cutoff and with opposite finite differences, 12 hops' r²SCAN prefactors moved by 0.08 of a decade (root mean square; 20%), but the harmonic approximation itself wasn't tested. Converged again in cells eight times as large, in r²SCAN at the lower cutoff, 61 barriers moved by 0.10 eV (root mean square; 12% of their mean), and most where the defect rearranges the film widely. Nine more had saddles whose filled level lay over r²SCAN's conduction edge or within 0.3 eV of it, and at least four of those ionised. Even with their electrons kept at the defect, the nine fell by 25% on average (17% in HSE06 at those structures), and two by over 75%. At the same structures, 31 r²SCAN barriers differed in VASP by 0.05 eV (root mean square; 6%). Against the RPA at the same structures, 36 barriers of defects with H were on average 12% lower in r²SCAN, and 7 to 8% in HSE06 and DD-PBE0, while HISS's scattered by 12%. For 24 of bare vacancies, the root mean square difference was 5% in HSE06 and DD-PBE0, 10% in r²SCAN and 14% in HISS.", "lab_check": "We found no measured barrier or rate that is known to be this defect's, so these values are unchecked. Models of films' anneals and transistors' drift that were built on like calculations have missed their tests against measurements.", "cell": {"atoms": "In12 Ga48 Zn12 O102", "side_Å": 12.8, "film's_density_g/cm³": 5.53}, "site": "cell 8, site 129, an O that was chosen beside its cell's widest void", "charges": [{"charge": "0", "start": {"hydrogen_is": "H₂", "hydrogen": [{"nearest_O_Å": 2.159, "other_H_Å": 0.747, "Bader_charge_e": 0.02}, {"nearest_O_Å": 2.22, "other_H_Å": 0.747, "Bader_charge_e": -0.04}]}, "search": "33 relaxations at neighbouring places, 38 NEBs and 44 saddles", "hops": [{"hop": "from H₂ to one H on metal and a hydroxyl", "saddles_on_the_way": 1, "H_moves_Å": [1.01, 0.57], "film's_change": {"furthest_move": "O by 0.76 Å", "move_over_0.5_Å": "1 O", "bonds_made": "1 Zn–O"}, "saddle": {"its_unstable_mode_moves_most": "H", "hydrogen": [{"nearest_O_Å": 1.264, "next_O_Å": 2.45, "between_those_O_Å": 2.75, "nearest_O's_metals": "Ga at 1.90 Å (5 O), Zn at 2.11 Å (5 O), In at 2.19 Å (6 O)", "other_H_Å": 0.986, "Bader_charge_e": 0.41}, {"nearest_O_Å": 2.245, "its_metals": "Ga at 1.82 Å (5 O)", "other_H_Å": 0.986, "Bader_charge_e": -0.43}], "atoms_within_3.5_Å_of_the_moving_H_xyz": "H 0.00 0.00 0.00; H 0.26 -0.24 -0.92; O -0.42 0.17 1.18; O 1.65 1.78 0.36; In -0.91 -1.97 1.23; Ga 0.99 1.15 1.99; Ga 1.43 -1.55 -1.43; O -2.00 -1.79 -0.60; O 1.10 -2.52 0.20; Zn -1.90 1.67 1.21; Ga -2.74 -0.30 -1.40; O 2.44 -0.17 1.89; O 2.92 -0.46 -0.96; Ga 0.92 2.83 -0.94; O -1.66 0.56 -2.63; O -3.09 0.98 -0.15; Ga 2.12 -2.01 1.65; Ga 3.30 0.82 0.26; O -0.60 3.40 -0.06", "imaginary_wavenumber_cm⁻¹": 789}, "end": {"hydrogen_is": "one H on metal and a hydroxyl", "hydrogen": [{"nearest_O_Å": 1.007, "next_O_Å": 2.35, "between_those_O_Å": 2.72, "nearest_O's_metals": "Ga at 1.95 Å (5 O), Zn at 2.20 Å (6 O), In at 2.25 Å (6 O)", "other_H_Å": 1.463, "Bader_charge_e": 0.57}, {"nearest_O_Å": 2.446, "its_metals": "Ga at 1.65 Å (5 O)", "other_H_Å": 1.463, "Bader_charge_e": -0.5}]}, "end_over_the_start_eV": {"r²SCAN": 0.43, "HSE06": 0.41, "DD-PBE0": 0.44, "HISS": 0.55, "HSE06, relaxed": 0.42}, "barrier_eV": {"r²SCAN": 0.6, "HSE06": 0.64, "DD-PBE0": 0.69, "HISS": 0.82, "HSE06, relaxed": 0.65}, "barrier's_range_across_methods": {"eV": 0.23, "percent_of_their_mean": 33}, "zero-point_change_eV": -0.06, "rates": {"100 °C": {"prefactor_THz": 8.1, "log10_of_the_rate_per_second": {"r²SCAN": 4.8, "HSE06": 4.2, "DD-PBE0": 3.6, "HISS": 1.8, "HSE06, relaxed": 4.1}, "range_in_decades": 3.1, "H's_rate_over_D's": 2.7}, "250 °C": {"prefactor_THz": 3.4, "log10_of_the_rate_per_second": {"r²SCAN": 6.8, "HSE06": 6.3, "DD-PBE0": 5.9, "HISS": 4.6, "HSE06, relaxed": 6.2}, "range_in_decades": 2.2, "H's_rate_over_D's": 2.3}, "400 °C": {"prefactor_THz": 2.1, "log10_of_the_rate_per_second": {"r²SCAN": 7.8, "HSE06": 7.5, "DD-PBE0": 7.2, "HISS": 6.2, "HSE06, relaxed": 7.4}, "range_in_decades": 1.7, "H's_rate_over_D's": 2.1}}}, {"hop": "H₂ moves to another place", "saddles_on_the_way": 1, "H_moves_Å": [4.2, 3.38], "film's_change": {"furthest_move": "O by 0.75 Å", "move_over_0.5_Å": "1 O", "bonds_broken": "1 In–O", "bonds_made": "1 Ga–O"}, "saddle": {"its_unstable_mode_moves_most": "H", "hydrogen": [{"nearest_O_Å": 1.961, "other_H_Å": 0.743, "Bader_charge_e": -0.07}, {"nearest_O_Å": 1.928, "other_H_Å": 0.743, "Bader_charge_e": 0.04}], "atoms_within_3.5_Å_of_the_moving_H_xyz": "H 0.00 0.00 0.00; H 0.04 -0.56 -0.49; O 0.99 1.43 0.90; Ga 2.30 0.50 0.05; Zn -0.63 -0.85 2.28; O -1.80 -1.53 0.87; O -0.35 -1.97 -1.74; O 2.17 -0.12 -1.68; O -2.19 0.31 -1.80; Ga -0.64 2.57 1.10; O -1.79 1.27 1.92; O -0.51 2.84 -0.77; Ga -1.43 -2.75 -0.45; In -3.12 0.00 0.36; O 2.82 -0.73 1.30; Ga -1.37 -0.88 -2.88; Ga -1.89 2.16 -1.82", "imaginary_wavenumber_cm⁻¹": 194}, "end": {"hydrogen_is": "H₂", "hydrogen": [{"nearest_O_Å": 2.32, "other_H_Å": 0.743, "Bader_charge_e": -0.02}, {"nearest_O_Å": 2.205, "other_H_Å": 0.743, "Bader_charge_e": 0.01}]}, "end_over_the_start_eV": {"r²SCAN": 0.23, "HSE06": 0.22, "DD-PBE0": 0.22, "HISS": 0.24, "HSE06, relaxed": 0.23}, "barrier_eV": {"r²SCAN": 0.64, "HSE06": 0.61, "DD-PBE0": 0.62, "HISS": 0.63, "HSE06, relaxed": 0.62}, "barrier's_range_across_methods": {"eV": 0.03, "percent_of_their_mean": 4}, "zero-point_change_eV": 0.02, "rates": {"100 °C": {"prefactor_THz": 1.6, "log10_of_the_rate_per_second": {"r²SCAN": 3.5, "HSE06": 3.9, "DD-PBE0": 3.8, "HISS": 3.7, "HSE06, relaxed": 3.9}, "range_in_decades": 0.4, "H's_rate_over_D's": 1.2}, "250 °C": {"prefactor_THz": 1.8, "log10_of_the_rate_per_second": {"r²SCAN": 6.1, "HSE06": 6.3, "DD-PBE0": 6.3, "HISS": 6.2, "HSE06, relaxed": 6.3}, "range_in_decades": 0.3, "H's_rate_over_D's": 1.3}, "400 °C": {"prefactor_THz": 1.9, "log10_of_the_rate_per_second": {"r²SCAN": 7.5, "HSE06": 7.7, "DD-PBE0": 7.6, "HISS": 7.6, "HSE06, relaxed": 7.7}, "range_in_decades": 0.2, "H's_rate_over_D's": 1.3}}}, {"hop": "from H₂ to one H on metal and a hydroxyl", "saddles_on_the_way": 1, "H_moves_Å": [0.74, 2.12], "film's_change": {"furthest_move": "Ga by 0.38 Å", "bonds_made": "1 Zn–O"}, "saddle": {"its_unstable_mode_moves_most": "H", "hydrogen": [{"nearest_O_Å": 2.231, "its_metals": "Ga at 1.80 Å (5 O)", "other_H_Å": 1.095, "Bader_charge_e": -0.47}, {"nearest_O_Å": 1.148, "next_O_Å": 2.7, "between_those_O_Å": 3.04, "nearest_O's_metals": "Ga at 1.92 Å (4 O), Ga at 1.97 Å (4 O), In at 2.37 Å (6 O)", "other_H_Å": 1.095, "Bader_charge_e": 0.46}], "atoms_within_3.5_Å_of_the_moving_H_xyz": "H 0.00 0.00 0.00; H 0.87 -0.39 0.54; O -0.89 0.21 -0.69; Ga -2.16 -0.60 0.51; In 1.02 0.41 -2.08; Ga 2.09 -1.69 0.30; O 1.51 2.06 -0.90; O -1.29 -2.04 1.23; O -2.37 0.73 1.72; Ga -1.91 1.36 -1.93; O 0.89 -2.84 -0.68; O 2.54 -0.90 -1.51; Ga 1.62 2.55 0.85; Ga -0.77 -3.22 -0.12; O -1.76 -2.49 -1.52; O 2.26 1.46 2.17; O -0.03 -0.93 -3.37", "imaginary_wavenumber_cm⁻¹": 594}, "end": {"hydrogen_is": "one H on metal and a hydroxyl", "hydrogen": [{"nearest_O_Å": 2.605, "its_metals": "Ga at 1.61 Å (5 O)", "other_H_Å": 2.552, "Bader_charge_e": -0.48}, {"nearest_O_Å": 0.974, "next_O_Å": 2.33, "between_those_O_Å": 2.72, "nearest_O's_metals": "Ga at 1.97 Å (4 O), Ga at 2.08 Å (4 O), In at 2.31 Å (6 O)", "other_H_Å": 2.552, "Bader_charge_e": 0.6}]}, "end_over_the_start_eV": {"r²SCAN": 0.52, "HSE06": 0.52, "DD-PBE0": 0.53, "HISS": 0.64, "HSE06, relaxed": 0.52}, "barrier_eV": {"r²SCAN": 0.91, "HSE06": 0.93, "DD-PBE0": 0.96, "HISS": 1.07, "HSE06, relaxed": 0.93}, "barrier's_range_across_methods": {"eV": 0.17, "percent_of_their_mean": 17}, "zero-point_change_eV": -0.07, "rates": {"100 °C": {"prefactor_THz": 31.0, "log10_of_the_rate_per_second": {"r²SCAN": 1.3, "HSE06": 1.0, "DD-PBE0": 0.6, "HISS": -1.0, "HSE06, relaxed": 0.9}, "range_in_decades": 2.2, "H's_rate_over_D's": 2.7}, "250 °C": {"prefactor_THz": 13.0, "log10_of_the_rate_per_second": {"r²SCAN": 4.4, "HSE06": 4.2, "DD-PBE0": 3.9, "HISS": 2.8, "HSE06, relaxed": 4.2}, "range_in_decades": 1.6, "H's_rate_over_D's": 2.3}, "400 °C": {"prefactor_THz": 8.2, "log10_of_the_rate_per_second": {"r²SCAN": 6.1, "HSE06": 6.0, "DD-PBE0": 5.7, "HISS": 4.9, "HSE06, relaxed": 5.9}, "range_in_decades": 1.2, "H's_rate_over_D's": 2.1}}}]}], "note_on_the_runs": "A run of rough relaxations has up to four, with the time of all and the steps of the longest.", "run_times": ["rough r²SCAN relaxations of a search, in our DFT code, 9 runs (176 atoms): 206 to 422 s each on 8 vCPUs (AMD EPYC, Intel Xeon).", "rough r²SCAN bands, with their saddles and descents, in our DFT code, 38 runs (176 atoms): 184 to 3,372 s each on 8 vCPUs (AMD EPYC, Intel Xeon).", "r²SCAN saddle search and single point, in our DFT code, 3 runs (176 atoms): 209 to 351 s each on 8 vCPUs (AMD EPYC).", "single points in HSE06, DD-PBE0, HISS, with the search for lower states, in our DFT code, 5 runs (176 atoms): 871 to 917 s each on 16 vCPUs (AMD EPYC, Intel Xeon).", "HSE06 saddle search and single point, in our DFT code, 3 runs (176 atoms): 735 to 898 s each on 16 vCPUs (AMD EPYC, Intel Xeon).", "r²SCAN relaxation and single point, in our DFT code, 3 runs (176 atoms): 163 to 258 s each on 8 vCPUs (AMD EPYC, Intel Xeon).", "HSE06 relaxation and single point, in our DFT code, 3 runs (176 atoms): 451 to 2,335 s each on 16 vCPUs (AMD EPYC, Intel Xeon).", "the whole cell's rough r²SCAN force constants, by finite differences, in our DFT code, 4 runs (176 atoms): 199 to 223 s each on one H100.", "single points in HSE06, DD-PBE0, HISS, with the search for lower states, in our DFT code (176 atoms): 50 s on one H100."]}